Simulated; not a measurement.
{"formula": "Ra2YBiO6", "space_group": "Fm-3m", "property": "effective masses", "method": {"name": "r²SCAN without spin–orbit coupling or phonons, as the bare bands' conductivity masses, averaged over each edge's carriers at 300 K", "program": "The DFT code and BoltzTraP2 26.3.1", "known_error": "In our tests against HSE06 with spin–orbit coupling, r²SCAN's mean masses were 8% off for the electrons of 12 semiconductors and 13% off for the holes of nine, which were mostly too light."}, "notes": ["The distance to the next band is the least at one k-point, among the states within 0.1 eV of the edge.", "Spin–orbit coupling on its heavy atoms can change the masses markedly.", "The remaining notes are on the crystal's structure and ground state.", "Nearly all the compounds of Ra from which the hull is built are copies of like elements' compounds, so a missing competing phase is likelier than usual.", "The gap in r²SCAN is typically 20 to 30% too narrow, by our tests."], "values": {"electron_mass_mₑ": 0.48, "electron_density_of_states_mass_mₑ": 0.75, "effective_density_of_conduction_states_at_300_K_per_cm3": 1.6e+19, "conduction_bottom_at": "Γ", "distance_to_the_next_conduction_band_eV": 3.14, "hole_mass_mₑ": 2.4, "hole_density_of_states_mass_mₑ": 9.6, "effective_density_of_valence_states_at_300_K_per_cm3": 7.4e+20, "valence_top_at": "Γ", "distance_to_the_next_valence_band_eV": 0.0}, "structure": {"cell": {"a": 8.685}, "sites": [["Ra", "8c", 0.25, 0.25, 0.25], ["Y", "4a", 0, 0, 0], ["Bi", "4b", 0.5, 0.5, 0.5], ["O", "24e", 0.2574, 0, 0]], "relaxed_in": "r²SCAN", "starting_structure": "a guess, made by putting other elements into another crystal's structure, with its cell estimated from like compounds, by learned potentials and a fit to DFT's volumes"}, "ground_state": {"method": "r²SCAN", "program": "dft", "energy_above_hull_meV_per_atom": 0, "magnetic_order": "none"}, "notes_on_the_results": {"notes": ["Three bands meet at the valence top, to within 5 meV.", "The remaining notes are on the crystal's structure and ground state.", "The crystal's relaxation began in space group R-3 with 10 atoms in the primitive cell, and ended within 0.03 Å of the higher symmetry of space group Fm-3m."]}, "run_times": {"this_property": ["r²SCAN single point with band energies, 2 runs (10 atoms, 4×4×4 k-mesh): 11 s (bands at 28 k-points) and 19 s (bands at 60 k-points) on 4 vCPUs (Intel Xeon).", "r²SCAN single point with band energies, 4 runs (10 atoms, 4×4×4 k-mesh): from 15 s (bands at 280 k-points) to 22 s (bands at 320 k-points) on 16 vCPUs (Intel Xeon), summing to 75 s.", "BoltzTraP2, band interpolation and Boltzmann transport (10 atoms, 7 bands, 608 irreducible k-points): 30 s on 4 vCPUs (AMD EPYC).", "Together these used 24 vCPU-minutes."]}}